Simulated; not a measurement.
{"formula": "Sr2SnTe2S2", "space_group": "P2_1/m", "property": "Bader charges", "method": {"name": "r²SCAN+rVV10, with Bader's analysis of the density", "program": "our DFT code", "known_error": "In our tests on over 100 crystals, our DFT code's and VASP's mean charges of an element differed by 0.01 e in the median, and by about 0.3 e at most, in perchlorates, where our DFT code's match a calculation with all the electrons."}, "notes": ["A Bader charge is not an oxidation state: in a salt it's usually smaller, and in an alloy it also counts how the atoms share the space.", "Our own script averages the atoms' charges, and gives any maximum of the density on a bond between two like atoms of a non-metal or metalloid to those atoms.", "The values leave out spin–orbit coupling.", "The remaining notes are on the crystal's structure and ground state.", "Without spin–orbit coupling, a narrow gap in r²SCAN+rVV10 of a compound of Sb, Te, Hg or Tl can be too wide as well as too narrow."], "caution": "The crystal's structure or ground state is in some doubt; see the notes after the results.", "values": {"mean_charges_e": {"Sr": 1.55, "Sn": 1.09, "Te": -0.87, "S": -1.22}, "mean_basin_volumes_Å3": {"Sr": 20.1, "Sn": 20.1, "Te": 44.8, "S": 30.7}}, "structure": {"cell": {"a": 7.359, "b": 6.994, "c": 8.563, "beta": 106.45}, "sites": [["Sr", "2e", 0.2117, 0.25, 0.0574], ["Sr", "2e", 0.1758, 0.25, 0.5411], ["Sn", "2e", 0.7519, 0.25, 0.1825], ["Te", "2e", 0.5975, 0.25, 0.4313], ["Te", "2e", 0.5726, 0.25, 0.8619], ["S", "4f", 0.012, 0.4976, 0.7614]], "relaxed_in": "r²SCAN+rVV10", "starting_structure": "a guess, made by putting other elements into a known structure and scaling its cell"}, "ground_state": {"method": "r²SCAN+rVV10", "program": "our DFT code", "energy_above_hull_meV_per_atom": 85, "magnetic_order": "none"}, "notes_on_the_results": {"notes": ["The remaining notes are on the crystal's structure and ground state.", "The crystal's relaxation moved far from the starting structure."]}, "run_times": {"this_property": ["Our DFT code, r²SCAN+rVV10 single point with Bader charges (14 atoms, 96 k-points): 17 s on 16 vCPUs (AMD EPYC)."]}}